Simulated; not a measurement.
{"series": "Single impacts of Ar on α-cristobalite SiO₂(101) with 4.9 single silanols per nm², along the normal, aimed at a point 0.1 Å from the highest Si atom", "what_changes": "the impact's energy", "about": "These values are gathered from the members' own records, and the series may have further members that aren't given here. A pair of members is compared in the methods that have both. The methods disagree on it if two put it in opposite orders, each by more than any stated margin, and it's otherwise too close to tell if one is within that margin. Signs are counted likewise. A percentage is null where the mean size is within the margin. Agreement between methods doesn't show that they're right.", "quantities": [{"quantity": "the share of its energy that the projectile takes away, in %", "methods_and_checks": ["Each value is from one trajectory of a neutral atom into a slab at rest, by Born–Oppenheimer dynamics in VASP in the functional that is named. It hasn't been checked against measurements. The periodic cells are small, which can change what leaves and the damage. Such cells were tested against much larger ones with Ar, on a learned potential. Where either cell lost an atom off its top, both lost as many in about 70%. The counts of broken bonds differed by 28% of their mean. Bonds are judged by distance."], "members": [{"member": "25 eV", "note": "In r²SCAN: The Ar is reflected, and keeps 2.25 eV (9.0% of its energy). Nothing else leaves within 315 fs. No bond is left broken or new. Its own record lists a doubt.", "r²SCAN": 9.0}, {"member": "50 eV", "note": "In r²SCAN: The Ar is reflected, and keeps 4.30 eV (8.6% of its energy). Nothing else leaves within 304 fs. Once relaxed, atoms of the slab that have moved by over 1 Å: 2 Si, 8 O and 7 H (the deepest began 2.9 Å beneath the host's top). The furthest move is 6.27 Å. Bonds between its remaining atoms that are broken: 3 Si–O. New ones: 4 Si–O (1.61 to 1.82 Å). Its own record lists a doubt.", "r²SCAN": 8.6}]}, {"quantity": "the projectile's greatest depth beneath the host's highest atom, in Å", "methods_and_checks": ["Each value is from one trajectory of a neutral atom into a slab at rest, by Born–Oppenheimer dynamics in VASP in the functional that is named. It hasn't been checked against measurements."], "members": [{"member": "25 eV", "note": "Its own record lists a doubt.", "r²SCAN": 0.14}, {"member": "50 eV", "note": "Its own record lists a doubt.", "r²SCAN": 0.44}]}, {"quantity": "the greatest kinetic energy of any of the slab's atoms, in eV", "methods_and_checks": ["Each value is from one trajectory of a neutral atom into a slab at rest, by Born–Oppenheimer dynamics in VASP in the functional that is named. It hasn't been checked against measurements."], "members": [{"member": "25 eV", "note": "Its own record lists a doubt.", "r²SCAN": 9.69}, {"member": "50 eV", "note": "Its own record lists a doubt.", "r²SCAN": 17.11}]}, {"quantity": "the potential energy at the step with the greatest force on the projectile, in eV", "methods_and_checks": ["Single points in VASP on structures from one r²SCAN trajectory for each member, counted from the slab at rest and the projectile far away. All the methods share those structures, and what an impact leaves is partly chance, so their agreement doesn't make a jump between members a trend. No such energy has been checked against a measurement."], "members": [{"member": "25 eV", "note": "Its own record lists a doubt.", "r²SCAN": 6.62, "r²SCAN+rVV10": 6.53, "PBEsol": 6.25, "RPBE": 6.92}, {"member": "50 eV", "note": "Its own record lists a doubt.", "r²SCAN": 16.5, "r²SCAN+rVV10": 16.31, "PBEsol": 15.71, "RPBE": 17.19}], "agreement": {"margin": 0.2, "all methods": {"on_each_member's_sign": {"agree": 2, "disagree": 0}, "on_each_pair's_order": {"agree": 1, "disagree": 0}}, "r²SCAN+rVV10 against r²SCAN": {"on_each_member's_sign": {"agree": 2, "disagree": 0}, "on_each_pair's_order": {"agree": 1, "disagree": 0}, "mean_difference": -0.14, "mean_absolute_difference_as_percent_of_the_mean_size": 1.2, "mean_absolute_difference_in_changes_between_members_as_percent_of_their_mean_size": 1.0}, "PBEsol against r²SCAN": {"on_each_member's_sign": {"agree": 2, "disagree": 0}, "on_each_pair's_order": {"agree": 1, "disagree": 0}, "mean_difference": -0.58, "mean_absolute_difference_as_percent_of_the_mean_size": 5.0, "mean_absolute_difference_in_changes_between_members_as_percent_of_their_mean_size": 4.3}, "RPBE against r²SCAN": {"on_each_member's_sign": {"agree": 2, "disagree": 0}, "on_each_pair's_order": {"agree": 1, "disagree": 0}, "mean_difference": 0.495, "mean_absolute_difference_as_percent_of_the_mean_size": 4.3, "mean_absolute_difference_in_changes_between_members_as_percent_of_their_mean_size": 3.9}}}]}